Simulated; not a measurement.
{"material": "P6₃mc CdSe(10-10) on P6₃/mmc GaS(0001)", "family": "junctions of semiconductors and insulators", "design": {"substrate": "GaS", "film": "CdSe", "fit": 1}, "method": "One abrupt interface between two stoichiometric slabs in vacuum, at 0 K, with the film strained to the substrate. Indices are on the axes of each space group's standard setting. Each crystal was relaxed beforehand in r²SCAN+rVV10 in VASP. The learned potential PET-MAD ranked its faces and endings, and with D3 chose the arrangement, and but for magnetic metals and some other magnets set the film's thinning and inner displacements and each slab's far face, which DFT holds as they are. r²SCAN+rVV10 in our DFT code (PAW, 480 eV, dipole correction) relaxed up to 6 Å on each side of the interface, and the same atoms of each slab alone, for up to three pairs of endings. The values are those of the pair with the highest work of separation less the cost of its two cuts, which is the potential's less what the bare slabs gain in DFT. Band edges are those of the unstrained bulk crystals in HSE06, plus any spin–orbit shift from r²SCAN in VASP, lined up by the atoms' potentials in each slab's middle, and followed to the interface along any field there.", "check_against_measurements": {"summary": "The valence offsets were compared with published measurements on 103 pairs, whatever face was measured, and the conduction offsets on 40, many of them derived from measured gaps. They were 0.91 and 0.93 eV off (root mean square). Half of the valence offsets were within 0.38 eV, but 19 missed by over 1 eV, and the worst by 3.9 eV. Sorted afterwards, those with a face that is said to be made neutral by a partly filled plane, or with a warning of a field, did no better than predicting no change, and those with a gap of over 6 eV were about 1.2 eV off. The work and the dipole are unchecked. About a fifth of the library was added after this comparison: most of its magnets, ordered alloys and semimetals, every crystal of over 24 atoms, and those with Pr, Nd or a noble gas.", "properties": {"valence offset": {"bar": "missed, with a mean error in a change of 0.92 eV, against a bar of 0.35 and 1.76 for predicting no change", "least_change_taken_as_resolved": "0.95 eV"}, "conduction offset": {"bar": "missed, with a mean error in a change of 0.70 eV, against a bar of 0.35 and 1.42 for predicting no change", "least_change_taken_as_resolved": "0.95 eV"}}}, "warnings": ["Nothing tests how far the two crystals would react in time, or whether this interface could be grown. Other faces, endings or oxygen contents can give very different values."], "substrate": {"formula": "GaS", "space_group": "P6_3/mmc", "lattice_lengths_A": [3.578, 3.578, 15.471], "face": "(0001)", "cells_in_the_ending": 1, "outer_planes_before_relaxing": "S, Ga at 1.1 Å", "on_the_relaxed_bare_face": "each element's outermost atom lies at a depth of 0.0 Å for S and 1.1 Å for Ga", "hse06_gap_eV": 2.28, "r2scan_rvv10_gap_without_spin_orbit_coupling_eV": 1.82, "spin_orbit_coupling_included": true, "bare_ionisation_energy_eV": 6.06, "bare_electron_affinity_eV": 3.79}, "film": {"formula": "CdSe", "space_group": "P6_3mc", "lattice_lengths_A": [4.328, 4.328, 7.049], "face": "(10-10)", "cells_in_the_ending": 1, "outer_planes_before_relaxing": "CdSe, CdSe at 1.2 Å", "on_the_relaxed_bare_face": "each element's outermost atom lies at a depth of 0.0 Å for Se and 0.9 Å for Cd", "note": "The lattice lengths are the unstrained crystal's, and the bare levels the strained film's.", "hse06_gap_eV": 1.46, "r2scan_rvv10_gap_without_spin_orbit_coupling_eV": 1.08, "spin_orbit_coupling_included": true, "bare_ionisation_energy_eV": 6.22, "bare_electron_affinity_eV": 4.76}, "fit": "3 cells of CdSe(10-10) on 8 of GaS(0001), with [0001] along [11-20], in 88.7 Å² and 168 atoms; the film is strained by +1.5% and −4.5% in the plane and +1.8% along its normal", "values": {"valence_offset_eV": -0.0, "conduction_offset_eV": -0.82, "work_of_separation_J_per_m2": 0.18, "shortest_distance_across_A": 3.36, "interface_dipole_eV": 0.15, "alignment": "between types I and II, as the two valence edges are nearly level"}, "standard_errors": {}, "definitions": {"valence_offset_eV": "The film's valence edge less the substrate's.", "conduction_offset_eV": "The film's conduction edge less the substrate's.", "work_of_separation_J_per_m2": "The energy to part the interface into two relaxed slabs, with the film still strained.", "shortest_distance_across_A": "The shortest distance between an atom of the substrate and one of the film.", "interface_dipole_eV": "How far joining raises the film's levels against the substrate's, from where a common vacuum level puts them."}, "search": ["the learned potential PET-MAD, with D3's dispersion, relaxed 32 placings, and has a work of separation of 0.19 J/m² for this one", "GaS ends, before relaxing and in one cell of its face, in S, Ga at 1.1 Å", "CdSe ends, before relaxing and in one cell of its face, in CdSe, CdSe at 1.2 Å"], "other_endings": [], "bonding": "shortest distance across 3.36 Å (Se–S, the film's atom first); contacts within 1.17 times their covalent radii and 0.7 Å of both atoms' shortest: none", "structure": {"cell_A": [[7.157, 0.0, 0.0], [0.0, 12.396, 0.0], [0.0, 0.0, 57.6]], "symbols": "S Ga Ga S S Ga Ga S S Ga Ga S S Ga Ga S S Ga Ga S S Ga Ga S S Ga Ga S S Ga Ga S S Ga Ga S S Ga Ga S S Ga Ga S S Ga Ga S S Ga Ga S S Ga Ga S S Ga Ga S S Ga Ga S S Ga Ga S S Ga Ga S S Ga Ga S S Ga Ga S S Ga Ga S S Ga Ga S S Ga Ga S S Ga Ga S Cd Se Cd Se Cd Se Cd Se Cd Se Cd Se Cd Se Cd Se Cd Se Cd Se Cd Se Cd Se Cd Se Cd Se Cd Se Cd Se Cd Se Cd Se Cd Se Cd Se Cd Se Cd Se Cd Se Cd Se Cd Se Cd Se Cd Se Cd Se Cd Se Cd Se Cd Se Cd Se Cd Se Cd Se Cd Se Cd Se", "substrate_atoms": 96, "positions_from_the_learned_potential_A": [[0.0, 2.07, 6.83], [1.79, 1.04, 7.91], [1.79, 1.03, 10.35], [0.0, 2.07, 11.43], [1.79, 1.03, 14.58], [0.0, 2.07, 15.66], [0.0, 2.07, 18.09], [1.79, 1.03, 19.17], [0.0, 2.07, 22.32], [1.79, 1.03, 23.39], [1.78, 1.01, 25.83], [0.01, 2.06, 26.92], [3.58, 2.07, 6.83], [5.37, 1.04, 7.91], [5.37, 1.03, 10.35], [3.58, 2.07, 11.43], [5.37, 1.03, 14.58], [3.58, 2.07, 15.66], [3.58, 2.07, 18.09], [5.37, 1.03, 19.17], [3.58, 2.07, 22.32], [5.37, 1.04, 23.39], [5.37, 1.05, 25.82], [3.55, 2.06, 26.88], [1.79, 5.17, 6.83], [3.58, 4.13, 7.91], [3.58, 4.13, 10.35], [1.79, 5.16, 11.43], [3.58, 4.13, 14.58], [1.79, 5.16, 15.66], [1.79, 5.16, 18.09], [3.58, 4.13, 19.17], [1.79, 5.16, 22.32], [3.57, 4.13, 23.39], [3.57, 4.13, 25.83], [1.79, 5.17, 26.94], [0.0, 8.27, 6.83], [1.79, 7.23, 7.91], [1.79, 7.23, 10.35], [0.0, 8.26, 11.43], [1.79, 7.23, 14.58], [0.0, 8.26, 15.66], [0.0, 8.26, 18.09], [1.79, 7.23, 19.17], [0.0, 8.26, 22.32], [1.79, 7.23, 23.4], [1.79, 7.24, 25.86], [7.15, 8.26, 26.95], [5.37, 5.17, 6.83], [7.16, 4.13, 7.91], [0.0, 4.13, 10.35], [5.37, 5.16, 11.43], [7.16, 4.13, 14.58], [5.37, 5.16, 15.66], [5.37, 5.16, 18.09], [7.16, 4.13, 19.17], [5.37, 5.16, 22.32], [0.01, 4.13, 23.39], [0.02, 4.12, 25.82], [5.38, 5.13, 26.87], [3.58, 8.27, 6.83], [5.37, 7.23, 7.91], [5.37, 7.23, 10.35], [3.58, 8.26, 11.43], [5.37, 7.23, 14.58], [3.58, 8.26, 15.66], [3.58, 8.26, 18.09], [5.37, 7.23, 19.17], [3.58, 8.26, 22.32], [5.37, 7.23, 23.4], [5.37, 7.22, 25.86], [3.58, 8.26, 26.94], [1.79, 11.37, 6.83], [3.58, 10.33, 7.91], [3.58, 10.33, 10.35], [1.79, 11.36, 11.43], [3.58, 10.33, 14.58], [1.79, 11.36, 15.66], [1.79, 11.36, 18.09], [3.58, 10.33, 19.17], [1.79, 11.36, 22.32], [3.58, 10.33, 23.4], [3.58, 10.32, 25.85], [1.79, 11.36, 26.95], [5.37, 11.37, 6.83], [7.16, 10.33, 7.91], [0.0, 10.33, 10.35], [5.37, 11.36, 11.43], [0.0, 10.33, 14.58], [5.37, 11.36, 15.66], [5.37, 11.36, 18.09], [0.0, 10.33, 19.17], [5.37, 11.36, 22.32], [0.0, 10.33, 23.4], [0.01, 10.33, 25.84], [5.38, 11.39, 26.88], [3.68, 6.18, 49.87], [1.33, 6.19, 50.77], [0.64, 4.12, 49.33], [5.08, 4.12, 49.16], [4.18, 8.25, 46.67], [1.53, 8.26, 46.8], [0.65, 6.19, 45.43], [5.16, 6.19, 45.38], [4.23, 6.18, 42.91], [1.58, 6.19, 42.95], [0.65, 4.12, 41.61], [5.16, 4.12, 41.57], [4.23, 8.25, 39.09], [1.58, 8.26, 39.14], [0.65, 6.19, 37.8], [5.16, 6.19, 37.75], [4.23, 6.18, 35.28], [1.58, 6.19, 35.32], [0.63, 4.12, 34.01], [5.13, 4.12, 33.93], [4.21, 8.26, 31.49], [1.49, 8.25, 31.49], [0.12, 6.19, 30.73], [4.86, 6.23, 30.01], [3.68, 10.32, 49.87], [1.33, 10.32, 50.77], [0.64, 8.25, 49.33], [5.08, 8.25, 49.16], [4.18, 12.38, 46.67], [1.53, 12.39, 46.8], [0.65, 10.32, 45.43], [5.16, 10.32, 45.38], [4.23, 10.32, 42.91], [1.58, 10.32, 42.95], [0.65, 8.26, 41.61], [5.16, 8.25, 41.57], [4.23, 12.38, 39.09], [1.58, 12.39, 39.14], [0.65, 10.32, 37.8], [5.16, 10.32, 37.75], [4.23, 10.32, 35.28], [1.58, 10.32, 35.32], [0.64, 8.25, 34.0], [5.15, 8.25, 33.96], [4.24, 12.38, 31.41], [1.52, 12.36, 31.51], [0.12, 10.32, 30.73], [4.87, 10.28, 30.0], [3.68, 2.05, 49.87], [1.33, 2.05, 50.77], [0.64, 12.38, 49.33], [5.08, 12.38, 49.16], [4.18, 4.12, 46.67], [1.53, 4.12, 46.8], [0.65, 2.06, 45.43], [5.16, 2.05, 45.38], [4.23, 2.05, 42.91], [1.58, 2.06, 42.95], [0.65, 12.39, 41.61], [5.16, 12.38, 41.57], [4.23, 4.12, 39.09], [1.58, 4.12, 39.14], [0.65, 2.06, 37.8], [5.16, 2.05, 37.75], [4.23, 2.05, 35.28], [1.58, 2.06, 35.32], [0.63, 12.39, 34.01], [5.13, 12.38, 33.93], [4.24, 4.12, 31.41], [1.52, 4.14, 31.51], [0.18, 2.06, 30.76], [4.95, 2.05, 30.0]], "relaxed_positions_A": [[0.0, 2.07, 6.83], [1.79, 1.04, 7.91], [1.79, 1.03, 10.35], [0.0, 2.07, 11.43], [1.79, 1.03, 14.58], [0.0, 2.07, 15.66], [0.0, 2.07, 18.09], [1.79, 1.03, 19.17], [0.0, 2.07, 22.32], [1.79, 1.03, 23.39], [1.78, 1.01, 25.83], [0.01, 2.06, 26.92], [3.58, 2.07, 6.83], [5.37, 1.04, 7.91], [5.37, 1.03, 10.35], [3.58, 2.07, 11.43], [5.37, 1.03, 14.58], [3.58, 2.07, 15.66], [3.58, 2.07, 18.09], [5.37, 1.03, 19.17], [3.58, 2.07, 22.32], [5.37, 1.04, 23.39], [5.37, 1.05, 25.82], [3.55, 2.06, 26.88], [1.79, 5.17, 6.83], [3.58, 4.13, 7.91], [3.58, 4.13, 10.35], [1.79, 5.16, 11.43], [3.58, 4.13, 14.58], [1.79, 5.16, 15.66], [1.79, 5.16, 18.09], [3.58, 4.13, 19.17], [1.79, 5.16, 22.32], [3.57, 4.13, 23.39], [3.57, 4.13, 25.83], [1.79, 5.17, 26.94], [0.0, 8.27, 6.83], [1.79, 7.23, 7.91], [1.79, 7.23, 10.35], [0.0, 8.26, 11.43], [1.79, 7.23, 14.58], [0.0, 8.26, 15.66], [0.0, 8.26, 18.09], [1.79, 7.23, 19.17], [0.0, 8.26, 22.32], [1.79, 7.23, 23.4], [1.79, 7.24, 25.86], [7.15, 8.26, 26.95], [5.37, 5.17, 6.83], [7.16, 4.13, 7.91], [0.0, 4.13, 10.35], [5.37, 5.16, 11.43], [7.16, 4.13, 14.58], [5.37, 5.16, 15.66], [5.37, 5.16, 18.09], [7.16, 4.13, 19.17], [5.37, 5.16, 22.32], [0.01, 4.13, 23.39], [0.02, 4.12, 25.82], [5.38, 5.13, 26.87], [3.58, 8.27, 6.83], [5.37, 7.23, 7.91], [5.37, 7.23, 10.35], [3.58, 8.26, 11.43], [5.37, 7.23, 14.58], [3.58, 8.26, 15.66], [3.58, 8.26, 18.09], [5.37, 7.23, 19.17], [3.58, 8.26, 22.32], [5.37, 7.23, 23.4], [5.37, 7.22, 25.86], [3.58, 8.26, 26.94], [1.79, 11.37, 6.83], [3.58, 10.33, 7.91], [3.58, 10.33, 10.35], [1.79, 11.36, 11.43], [3.58, 10.33, 14.58], [1.79, 11.36, 15.66], [1.79, 11.36, 18.09], [3.58, 10.33, 19.17], [1.79, 11.36, 22.32], [3.58, 10.33, 23.4], [3.58, 10.32, 25.85], [1.79, 11.36, 26.95], [5.37, 11.37, 6.83], [7.16, 10.33, 7.91], [0.0, 10.33, 10.35], [5.37, 11.36, 11.43], [0.0, 10.33, 14.58], [5.37, 11.36, 15.66], [5.37, 11.36, 18.09], [0.0, 10.33, 19.17], [5.37, 11.36, 22.32], [0.0, 10.33, 23.4], [0.01, 10.33, 25.84], [5.38, 11.39, 26.88], [3.68, 6.18, 49.87], [1.33, 6.19, 50.77], [0.64, 4.12, 49.33], [5.08, 4.12, 49.16], [4.18, 8.25, 46.67], [1.53, 8.26, 46.8], [0.65, 6.19, 45.43], [5.16, 6.19, 45.38], [4.23, 6.18, 42.91], [1.58, 6.19, 42.95], [0.65, 4.12, 41.61], [5.16, 4.12, 41.57], [4.23, 8.25, 39.09], [1.58, 8.26, 39.14], [0.65, 6.19, 37.8], [5.16, 6.19, 37.75], [4.23, 6.18, 35.28], [1.58, 6.19, 35.32], [0.63, 4.12, 34.01], [5.13, 4.12, 33.93], [4.21, 8.26, 31.49], [1.49, 8.25, 31.49], [0.12, 6.19, 30.73], [4.86, 6.23, 30.01], [3.68, 10.32, 49.87], [1.33, 10.32, 50.77], [0.64, 8.25, 49.33], [5.08, 8.25, 49.16], [4.18, 12.38, 46.67], [1.53, 12.39, 46.8], [0.65, 10.32, 45.43], [5.16, 10.32, 45.38], [4.23, 10.32, 42.91], [1.58, 10.32, 42.95], [0.65, 8.26, 41.61], [5.16, 8.25, 41.57], [4.23, 12.38, 39.09], [1.58, 12.39, 39.14], [0.65, 10.32, 37.8], [5.16, 10.32, 37.75], [4.23, 10.32, 35.28], [1.58, 10.32, 35.32], [0.64, 8.25, 34.0], [5.15, 8.25, 33.96], [4.24, 12.38, 31.41], [1.52, 12.36, 31.51], [0.12, 10.32, 30.73], [4.87, 10.28, 30.0], [3.68, 2.05, 49.87], [1.33, 2.05, 50.77], [0.64, 12.38, 49.33], [5.08, 12.38, 49.16], [4.18, 4.12, 46.67], [1.53, 4.12, 46.8], [0.65, 2.06, 45.43], [5.16, 2.05, 45.38], [4.23, 2.05, 42.91], [1.58, 2.06, 42.95], [0.65, 12.39, 41.61], [5.16, 12.38, 41.57], [4.23, 4.12, 39.09], [1.58, 4.12, 39.14], [0.65, 2.06, 37.8], [5.16, 2.05, 37.75], [4.23, 2.05, 35.28], [1.58, 2.06, 35.32], [0.63, 12.39, 34.01], [5.13, 12.38, 33.93], [4.24, 4.12, 31.41], [1.52, 4.14, 31.51], [0.18, 2.06, 30.76], [4.95, 2.05, 30.0]], "largest_force_eV_per_A": 0.076}, "run_times": ["structure search with the learned potential PET-MAD and D3 (168 atoms): 227 s on 16 vCPUs (AMD EPYC).", "r²SCAN+rVV10 potentials and edges of a bulk crystal in our DFT code, 2 runs (4 to 8 atoms): 5 to 6 s each on 16 vCPUs (AMD EPYC).", "HSE06 band edges of a bulk crystal in our DFT code, 2 runs (4 to 8 atoms): 5 to 26 s each on 16 vCPUs (AMD EPYC, Intel Xeon).", "r²SCAN+rVV10 relaxation of a slab in our DFT code, 3 runs (72 to 168 atoms): 21 to 204 s each on 16 vCPUs (AMD EPYC).", "r²SCAN+rVV10 single point of a slab in our DFT code, 3 runs (72 to 168 atoms): 42 to 494 s each on 16 vCPUs (AMD EPYC, Intel Xeon)."]}